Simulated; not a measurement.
{"material": "R3m InSe(0001) on P6₃mc CdS(10-10)", "family": "junctions of semiconductors and insulators", "design": {"substrate": "CdS", "film": "InSe R3m", "fit": 1}, "method": "One abrupt interface between two stoichiometric slabs in vacuum, at 0 K, with the film strained to the substrate. Indices are on the axes of each space group's standard setting. Each crystal was relaxed beforehand in r²SCAN+rVV10 in VASP. The learned potential PET-MAD ranked its faces and endings, and with D3 chose the arrangement, and but for magnetic metals and some other magnets set the film's thinning and inner displacements and each slab's far face, which DFT holds as they are. r²SCAN+rVV10 in our DFT code (PAW, 480 eV, dipole correction) relaxed up to 6 Å on each side of the interface, and the same atoms of each slab alone, for up to three pairs of endings. The values are those of the pair with the highest work of separation less the cost of its two cuts, which is the potential's less what the bare slabs gain in DFT. Band edges are those of the unstrained bulk crystals in HSE06, plus any spin–orbit shift from r²SCAN in VASP, lined up by the atoms' potentials in each slab's middle, and followed to the interface along any field there.", "check_against_measurements": {"summary": "The valence offsets were compared with published measurements on 103 pairs, whatever face was measured, and the conduction offsets on 40, many of them derived from measured gaps. They were 0.91 and 0.93 eV off (root mean square). Half of the valence offsets were within 0.38 eV, but 19 missed by over 1 eV, and the worst by 3.9 eV. Sorted afterwards, those with a face that is said to be made neutral by a partly filled plane, or with a warning of a field, did no better than predicting no change, and those with a gap of over 6 eV were about 1.2 eV off. The work and the dipole are unchecked. About a fifth of the library was added after this comparison: most of its magnets, ordered alloys and semimetals, every crystal of over 24 atoms, and those with Pr, Nd or a noble gas.", "properties": {"valence offset": {"bar": "missed, with a mean error in a change of 0.92 eV, against a bar of 0.35 and 1.76 for predicting no change", "least_change_taken_as_resolved": "0.95 eV"}, "conduction offset": {"bar": "missed, with a mean error in a change of 0.70 eV, against a bar of 0.35 and 1.42 for predicting no change", "least_change_taken_as_resolved": "0.95 eV"}}}, "known_limit": "Our DFT code often warns that a k-mesh, which is shifted off Γ, lacks the crystal's symmetry. For 107 bulk crystals with that warning, the HSE06 gaps were within 0.1 eV of VASP's. Its effect on the slabs is untested.", "warnings": ["Nothing tests how far the two crystals would react in time, or whether this interface could be grown. Other faces, endings or oxygen contents can give very different values."], "substrate": {"formula": "CdS", "space_group": "P6_3mc", "lattice_lengths_A": [4.149, 4.149, 6.761], "face": "(10-10)", "cells_in_the_ending": 1, "outer_planes_before_relaxing": "CdS, CdS at 1.2 Å", "on_the_relaxed_bare_face": "each element's outermost atom lies at a depth of 0.0 Å for S and 0.8 Å for Cd", "hse06_gap_eV": 2.19, "r2scan_rvv10_gap_without_spin_orbit_coupling_eV": 1.59, "spin_orbit_coupling_included": true, "bare_ionisation_energy_eV": 6.74, "bare_electron_affinity_eV": 4.55}, "film": {"formula": "InSe", "space_group": "R3m", "lattice_lengths_A": [4.022, 4.022, 25.297], "face": "(0001)", "cells_in_the_ending": 1, "outer_planes_before_relaxing": "Se, In at 1.3 Å", "on_the_relaxed_bare_face": "each element's outermost atom lies at a depth of 0.0 Å for Se and 1.3 Å for In", "note": "The lattice lengths are the unstrained crystal's, and the bare levels the strained film's.", "hse06_gap_eV": 1.12, "r2scan_rvv10_gap_without_spin_orbit_coupling_eV": 0.8, "spin_orbit_coupling_included": true, "bare_ionisation_energy_eV": 5.68, "bare_electron_affinity_eV": 4.55}, "fit": "2 cells of InSe(0001) on 1 of CdS(10-10), with [1-210] along [1-210], in 28.1 Å² and 48 atoms; the film is strained by +3.2% and −2.9% in the plane and +0.0% along its normal", "values": {"valence_offset_eV": 0.24, "conduction_offset_eV": -0.83, "work_of_separation_J_per_m2": 0.33, "shortest_distance_across_A": 3.01, "interface_dipole_eV": -0.82, "alignment": "straddling (type I), with the lower conduction edge in InSe and the higher valence edge in InSe"}, "standard_errors": {}, "definitions": {"valence_offset_eV": "The film's valence edge less the substrate's.", "conduction_offset_eV": "The film's conduction edge less the substrate's.", "work_of_separation_J_per_m2": "The energy to part the interface into two relaxed slabs, with the film still strained.", "shortest_distance_across_A": "The shortest distance between an atom of the substrate and one of the film.", "interface_dipole_eV": "How far joining raises the film's levels against the substrate's, from where a common vacuum level puts them."}, "search": ["the learned potential PET-MAD, with D3's dispersion, relaxed 32 placings, and has a work of separation of 0.35 J/m² for this one", "CdS ends, before relaxing and in one cell of its face, in CdS, CdS at 1.2 Å", "InSe ends, before relaxing and in one cell of its face, in Se, In at 1.3 Å"], "other_endings": [], "bonding": "shortest distance across 3.01 Å (Se–Cd, the film's atom first); contacts within 1.17 times their covalent radii and 0.7 Å of both atoms' shortest: Se–Cd 3.6 per nm² at 3.01 Å", "structure": {"cell_A": [[4.149, 0.0, 0.0], [0.0, 6.761, 0.0], [0.0, 0.0, 57.6]], "symbols": "Cd S Cd S Cd S Cd S Cd S Cd S Cd S Cd S Cd S Cd S Cd S Cd S Se In In Se Se In In Se Se In In Se Se In In Se Se In In Se Se In In Se", "substrate_atoms": 24, "positions_from_the_learned_potential_A": [[2.08, 6.3, 7.48], [2.07, 4.02, 6.73], [0.0, 3.36, 7.97], [0.0, 0.77, 8.11], [0.0, 6.71, 10.53], [0.0, 4.18, 10.43], [2.07, 3.38, 11.66], [2.07, 0.84, 11.66], [2.07, 0.0, 14.05], [2.07, 4.22, 14.05], [0.0, 3.38, 15.25], [0.0, 0.84, 15.25], [4.15, 0.0, 17.65], [4.15, 4.22, 17.65], [2.07, 3.38, 18.84], [2.07, 0.84, 18.84], [2.07, 0.0, 21.24], [2.07, 4.22, 21.24], [4.15, 3.38, 22.43], [4.15, 0.84, 22.4], [0.0, 0.03, 24.82], [0.0, 4.19, 24.85], [2.08, 3.09, 25.7], [2.08, 0.67, 26.04], [2.09, 5.72, 50.87], [0.01, 4.65, 49.6], [0.0, 4.65, 46.81], [0.0, 2.34, 45.55], [0.01, 4.62, 42.44], [2.08, 3.54, 41.17], [2.08, 3.52, 38.38], [0.0, 4.59, 37.12], [2.08, 3.49, 34.0], [0.01, 2.42, 32.74], [2.08, 5.86, 29.97], [2.08, 3.54, 28.68], [0.01, 2.34, 50.87], [2.09, 1.27, 49.6], [2.08, 1.27, 46.81], [2.08, 5.72, 45.55], [2.08, 1.24, 42.44], [0.01, 0.16, 41.17], [0.0, 0.14, 38.38], [2.08, 1.21, 37.12], [0.01, 0.11, 34.0], [2.08, 5.79, 32.75], [0.01, 2.42, 29.93], [0.01, 0.11, 28.7]], "relaxed_positions_A": [[2.08, 6.3, 7.48], [2.07, 4.02, 6.73], [0.0, 3.36, 7.97], [0.0, 0.77, 8.11], [0.0, 6.71, 10.53], [0.0, 4.18, 10.43], [2.07, 3.38, 11.66], [2.07, 0.84, 11.66], [2.07, 0.0, 14.05], [2.07, 4.22, 14.05], [0.0, 3.38, 15.25], [0.0, 0.84, 15.25], [4.15, 0.0, 17.65], [4.15, 4.22, 17.65], [2.07, 3.38, 18.84], [2.07, 0.84, 18.84], [2.07, 0.0, 21.24], [2.07, 4.22, 21.24], [4.15, 3.38, 22.43], [4.15, 0.84, 22.4], [0.0, 0.03, 24.82], [0.0, 4.19, 24.85], [2.08, 3.09, 25.7], [2.08, 0.67, 26.04], [2.09, 5.72, 50.87], [0.01, 4.65, 49.6], [0.0, 4.65, 46.81], [0.0, 2.34, 45.55], [0.01, 4.62, 42.44], [2.08, 3.54, 41.17], [2.08, 3.52, 38.38], [0.0, 4.59, 37.12], [2.08, 3.49, 34.0], [0.01, 2.42, 32.74], [2.08, 5.86, 29.97], [2.08, 3.54, 28.68], [0.01, 2.34, 50.87], [2.09, 1.27, 49.6], [2.08, 1.27, 46.81], [2.08, 5.72, 45.55], [2.08, 1.24, 42.44], [0.01, 0.16, 41.17], [0.0, 0.14, 38.38], [2.08, 1.21, 37.12], [0.01, 0.11, 34.0], [2.08, 5.79, 32.75], [0.01, 2.42, 29.93], [0.01, 0.11, 28.7]], "largest_force_eV_per_A": 0.079}, "run_times": ["structure search with the learned potential PET-MAD and D3 (48 atoms): 61 s on 16 vCPUs (Intel Xeon).", "r²SCAN+rVV10 potentials and edges of a bulk crystal in our DFT code, 2 runs (4 atoms): 5 to 8 s each on 16 vCPUs (Intel Xeon).", "HSE06 band edges of a bulk crystal in our DFT code, 2 runs (4 atoms): 13 to 23 s each on 16 vCPUs (AMD EPYC, Intel Xeon).", "r²SCAN+rVV10 relaxation of a slab in our DFT code, 3 runs (24 to 48 atoms): 24 to 65 s each on 16 vCPUs (AMD EPYC).", "r²SCAN+rVV10 single point of a slab in our DFT code, 3 runs (24 to 48 atoms): 22 to 125 s each on 16 vCPUs (AMD EPYC)."]}